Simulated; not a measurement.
{"formula": "Zr5Si3S", "space_group": "P6_3/mcm", "property": "orbital make-up of the electronic states", "method": {"name": "r²SCAN, with Löwdin's projections of the states", "program": "our DFT code", "known_error": "In our tests on 61 crystals, our DFT code and VASP agreed within 0.05 eV on a centre and 1 point on a share nine times in ten, but another choice of orbitals often changes a share by 10 to 60% of itself, and typically moves a centre by 0.1 eV, or by 0.3 for an early metal's d and 0.7 for a metal's p."}, "notes": ["Our DFT code projects the states on free atoms' orbitals, made orthogonal by Löwdin's method, and our own script averages over energy, so counts and shares are approximate.", "A shell's centre is the mean energy of the middle 80% of its filled states, over all its element's atoms, and its marks are the means around their 10% and 90% points. Its count includes its share of the bonds, so a formally empty shell has one too.", "Energies are from the Fermi level, and states are counted down to −17 eV. A shell may have gaps between its marks, so its centre is a mean and needn't be a level. Weight in a distant band can pull a mark far out, and the centre too.", "Densities of states are of both spins, and are converged to about 5%, except beside narrow peaks and in dips. Those at the Fermi level are averaged over about 0.1 eV, so beside a steep edge they take in its tail.", "The rest of the states lies in shells that aren't named, such as most elements' outer s, or in no orbital, as between the atoms. Most metals' empty p shells aren't projected on, so their neighbours' counts and shares take in part of that weight."], "values": {"filled_shells": {"Zr 4d": {"electrons_per_atom": 3.1, "centre_eV": -2.42, "lower_mark_eV": -6.8, "upper_mark_eV": -0.5}, "Si 3p": {"electrons_per_atom": 3.0, "centre_eV": -2.8, "lower_mark_eV": -4.7, "upper_mark_eV": -1.4}, "S 3p": {"electrons_per_atom": 4.4, "centre_eV": -5.67, "lower_mark_eV": -7.5, "upper_mark_eV": -2.8}}, "states_at_the_fermi_level_per_eV_per_atom": 0.34, "mean_states_per_eV_per_atom_in_ranges_from_the_fermi_level": {"−1.5 to 0 eV": 0.51, "−0.3 to 0 eV": 0.32, "0 to 0.3 eV": 0.38, "0 to 1.5 eV": 0.47}, "shares_at_the_fermi_level_percent": {"Zr 4d": 85, "Si 3p": 7, "S 3p": 2, "the rest": 6}, "states_at_the_fermi_level_per_eV_per_atom_of_its_element": {"Zr 4d": 0.52, "Si 3p": 0.072, "S 3p": 0.046}}, "structure": {"cell": {"a": 8.084, "c": 5.807}, "sites": [["Zr", "4d", "1/3", "2/3", 0], ["Zr", "6g", 0.2621, 0, 0.25], ["Si", "6g", 0.6009, 0, 0.25], ["S", "2b", 0, 0, 0]], "relaxed_in": "r²SCAN", "starting_structure": "a guess, made by putting other elements into another crystal's structure, and relaxing or resizing it with learned potentials"}, "ground_state": {"method": "r²SCAN", "program": "our DFT code", "energy_above_hull_meV_per_atom": 32, "magnetic_order": "none"}, "notes_on_the_results": {"notes": ["Within 1.5 eV of the Fermi level the density of states, per eV and atom and averaged over about 0.1 eV, is highest (0.80) at −1.00 eV. It stays above half of that from −1.28 to −0.33 eV. Within 1.5 eV of the Fermi level it is lowest (0.30) at −0.20 eV."]}, "run_times": {"this_property": ["Our DFT code, r²SCAN single point with density of states (18 atoms, 150 k-points, 1,200-point k-mesh for the density of states): 24 s on 16 vCPUs (AMD EPYC)."]}}